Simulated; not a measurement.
{"formula": "La3O2N", "space_group": "Fddd", "property": "Bader charges", "method": {"name": "r²SCAN, with Bader's analysis of the density", "program": "our DFT code", "known_error": "In our tests on over 100 crystals, our DFT code's and VASP's mean charges of an element differed by 0.01 e in the median, and by about 0.3 e at most, in perchlorates, where our DFT code's match a calculation with all the electrons."}, "notes": ["A Bader charge is not an oxidation state: in a salt it's usually smaller, and in an alloy it also counts how the atoms share the space.", "Our own script averages the atoms' charges, and gives any maximum of the density on a bond between two like atoms of a non-metal or metalloid to those atoms.", "Electrons between the atoms, as in an electride, count as an atom's unless the density has a maximum there."], "caution": "The crystal's structure or ground state is in some doubt; see the notes after the results.", "structure": {"origin_choice": 2, "cell": {"a": 7.339, "b": 10.393, "c": 22.061}, "sites": [["La", "16e", 0.3713, 0.125, 0.125], ["La", "32h", 0.1232, 0.3728, 0.2091], ["O", "16g", 0.125, 0.125, 0.3735], ["O", "16g", 0.125, 0.125, 0.5401], ["N", "16g", 0.125, 0.125, 0.0419]], "relaxed_in": "r²SCAN", "starting_structure": "a guess, made by putting other elements into another crystal's structure, and relaxing or resizing it with learned potentials"}, "values": {"mean_charges_e": {"La": 1.61, "O": -1.48, "N": -1.87}, "mean_basin_volumes_Å3": {"La": 20.6, "O": 13.8, "N": 15.6}}, "ground_state": {"method": "r²SCAN", "program": "our DFT code", "energy_above_hull_meV_per_atom": 0, "magnetic_order": "none"}, "notes_on_the_results": {"notes": ["The remaining notes are on the crystal's structure and ground state.", "Learned potentials relaxed some other structures of this formula and put them higher, and DFT didn't calculate them, so one may still be lower."]}, "run_times": {"this_property": ["Our DFT code, r²SCAN single point with Bader charges (24 atoms, 240 k-points): 28 s on 16 vCPUs (AMD EPYC)."]}}